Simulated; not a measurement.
{"material": "R-3 Pd₂₀Te₇(01-12) on Pnma La₂TiO₅(100)", "family": "metals on semiconductors and insulators", "design": {"substrate": "La2TiO5", "film": "Pd20Te7", "fit": 1}, "method": "One abrupt interface between two stoichiometric slabs in vacuum, at 0 K, with the film strained to the substrate. Indices are on the axes of each space group's standard setting. Each crystal was relaxed beforehand in r²SCAN+rVV10 in VASP. The learned potential PET-MAD ranked its faces and endings, and with D3 chose the arrangement, and but for magnetic metals and some other magnets set the film's thinning and inner displacements and each slab's far face, which DFT holds as they are. r²SCAN+rVV10 in our DFT code (PAW, 480 eV, dipole correction) relaxed up to 6 Å on each side of the interface, and the same atoms of each slab alone, for up to three pairs of endings. The values are those of the pair with the highest work of separation less the cost of its two cuts, which is the potential's less what the bare slabs gain in DFT. Band edges are those of the unstrained bulk crystals in HSE06, plus any spin–orbit shift from r²SCAN in VASP, lined up by the atoms' potentials in each slab's middle, and followed to the interface along any field there.", "check_against_measurements": {"summary": "The barriers were compared with published measurements on 249 pairs, whatever face was measured and with a pair's two barriers related by its measured gap, and were 0.45 eV off for electrons and 0.53 for holes (root mean square), with the largest misses on wide gaps. Their differences between two substrates under one metal beat predicting none, though for electrons only narrowly without the gaps of over 5 eV, but those between two metals on one substrate didn't: they were 0.44 eV off against 0.38, though 70% of those measured at 0.2 eV or more had the right sign. The works were compared with those of 62 pairs, mostly from liquid drops on ceramics or glass and then raised by 28% (the median by which the solid metals' calculated surface energies exceed their liquids' measured surface tensions), and were 0.76 J/m² too high on average, most of all on nitrides, SiC and diamond, and their differences were worse than predicting none (1.04 against 0.54 J/m²). The dipole is unchecked. Where two metals' barriers were calculated to differ by 0.65 eV or more, the measured difference was typically a third of that, so a ranking of metals is the calculation's, and may not hold in real contacts. The 25 electron barriers that were calculated at 0.6 eV or less, with 1.5 eV or more for holes, were 0.5 eV too low on average. About a fifth of the library was added after this comparison: most of its magnets, ordered alloys and semimetals, every crystal of over 24 atoms, and those with Pr, Nd or a noble gas. Eleven electron barriers with those metals, seven of them Cr's, were then 0.77 eV off, or 0.43 without Cr on BN, which was 2.2 eV too low. Three more were stopped unfinished.", "properties": {"electron barrier": {"bar": "missed, with an error in a change of substrate of 0.63 eV, against a bar of 0.40 and 1.31 for predicting no change", "least_change_taken_as_resolved": "0.65 eV"}, "hole barrier": {"bar": "missed, with an error in a change of substrate of 0.80 eV, against a bar of 0.40 and 1.71 for predicting no change", "least_change_taken_as_resolved": "0.8 eV"}}, "failed": {"a barrier's change between two metals on one substrate": "an error of 0.44 eV, against a bar of 0.40 and 0.38 for predicting no change", "work of separation": "an error in a change of 1.04 J/m², against a bar of 0.45 and 0.54 for predicting no change"}}, "known_limit": "Against measurements of liquid metals on crystals with a gap, this method's works of separation did worse than predicting no change. They are those of ideal, clean faces, and can be many times the measured ones, above all on diamond, SiC and nitrides.", "warnings": ["Only those faces of La₂TiO₅ that have small cells were tried, so it may have one of lower energy.", "Only those faces of Pd₂₀Te₇ that have small cells were tried, so it may have one of lower energy.", "Nothing tests how far the two crystals would react in time, or whether this interface could be grown. Other faces, endings or oxygen contents can give very different values."], "caution": "Some of these results are doubtful; see the notes after them.", "substrate": {"formula": "La2TiO5", "space_group": "Pnma", "lattice_lengths_A": [10.996, 3.919, 11.378], "face": "(100)", "cells_in_the_ending": 1, "outer_planes_before_relaxing": "O, O at 0.5 Å, La at 1.1 Å, La at 1.6 Å (the cut goes through a plane of O₂, and leaves it partly filled, with O)", "on_the_relaxed_bare_face": "each element's outermost atom lies at a depth of 0.0 Å for O, 0.7 Å for La and 1.4 Å for Ti", "hse06_gap_eV": 5.09, "r2scan_rvv10_gap_without_spin_orbit_coupling_eV": 3.82, "spin_orbit_coupling_included": true, "bare_ionisation_energy_eV": 6.52, "bare_electron_affinity_eV": 1.42}, "film": {"formula": "Pd20Te7", "space_group": "R-3", "lattice_lengths_A": [11.879, 11.879, 11.262], "face": "(01-12)", "cells_in_the_ending": 1, "outer_planes_before_relaxing": "Pd, PdTe at 0.6 Å, Pd₃Te at 1.1 Å, Pd₂ at 1.5 Å", "on_the_relaxed_bare_face": "each element's outermost atom lies at a depth of 0.0 Å for Pd and 0.3 Å for Te", "note": "The lattice lengths are the unstrained crystal's, and the bare levels the strained film's.", "bare_work_function_eV": 4.65}, "fit": "1 cell of Pd₂₀Te₇(01-12) on 2 of La₂TiO₅(100), with [01-1-1] along [010], in 89.2 Å² and 209 atoms; the film is strained by +0.3% and −4.2% in the plane and +3.5% along its normal", "values": {"electron_barrier_eV": 2.22, "hole_barrier_eV": 2.87, "work_of_separation_J_per_m2": 1.16, "shortest_distance_across_A": 2.15, "interface_dipole_eV": 1.01}, "standard_errors": {"work_of_separation_J_per_m2": 0.05, "electron_barrier_eV": 0.13, "hole_barrier_eV": 0.13, "interface_dipole_eV": 0.07, "shortest_distance_across_A": 0.01}, "definitions": {"electron_barrier_eV": "The substrate's conduction edge less the Fermi level.", "hole_barrier_eV": "The Fermi level less the substrate's valence edge.", "work_of_separation_J_per_m2": "The energy to part the interface into two relaxed slabs, with the film still strained.", "shortest_distance_across_A": "The shortest distance between an atom of the substrate and one of the film.", "interface_dipole_eV": "How far joining raises the film's levels against the substrate's, from where a common vacuum level puts them.", "standard_errors": "Rough allowances for tied endings, a field in a slab, charge in r²SCAN's bands or a semimetal's gap on the k-mesh. They aren't statistical, and leave out the method's own error."}, "search": ["the learned potential PET-MAD, with D3's dispersion, relaxed 48 placings of 3 pairs of endings, and has a work of separation of 1.24 J/m² for this one", "La₂TiO₅ ends, before relaxing and in one cell of its face, in O, O at 0.5 Å, La at 1.1 Å, La at 1.6 Å (the cut goes through a plane of O₂, and leaves it partly filled, with O)", "Pd₂₀Te₇ ends, before relaxing and in one cell of its face, in Pd, PdTe at 0.6 Å, Pd₃Te at 1.1 Å, Pd₂ at 1.5 Å"], "other_endings": ["in the same DFT with Pd₂₀Te₇ ending in PdTe, Pd₃Te at 0.6 Å, Pd₂ at 1.1 Å, Pd₃Te at 1.5 Å, which ranks 0.03 J/m² behind: electron barrier 2.48 eV, hole barrier 2.62 eV, dipole +0.87 eV and work of separation 1.06 J/m², with a bare work function of 4.77 eV for Pd₂₀Te₇ and Pd–O nearest across (its joined cell's furthest atom, of O, moved 2.35 Å; less sure, for a rearranged joined cell and a rearranged bare slab)", "in the same DFT with Pd₂₀Te₇ ending in PdTe, Pd₂Te at 0.3 Å, Pd₂ at 0.8 Å, Pd₃Te at 1.2 Å, which ranks 0.18 J/m² behind: electron barrier 2.46 eV, hole barrier 2.63 eV, dipole +0.90 eV and work of separation 0.97 J/m², with a bare work function of 4.79 eV for Pd₂₀Te₇ and Pd–O nearest across (its joined cell's furthest atom, of O, moved 2.40 Å; less sure, for a rearranged joined cell and a rearranged bare slab)", "another pair of endings ties with the first, in this ranking or in the potential's alone, so its values could have come first"], "bonding": "shortest distance across 2.15 Å (Pd–O, the film's atom first); contacts within 1.17 times their covalent radii and 0.7 Å of both atoms' shortest: Pd–O 5.6 per nm² at 2.15–2.34 Å, Pd–La 6.7 per nm² at 2.89–3.96 Å, Te–La 2.2 per nm² at 3.24–3.90 Å", "structure": {"cell_A": [[7.839, 0.0, 0.0], [0.0, 11.378, 0.0], [0.0, 0.0, 50.4]], "symbols": "O O La La Ti O O O O O O Ti La La O O O O La La Ti O O O O O O Ti La La O O O O La La Ti O O O O O O Ti La La O O O O La La Ti O O O O O O Ti La La O O O O La La Ti O O O O O O Ti La La O O O O La La Ti O O O O O O Ti La La O O O O La La Ti O O O O O O Ti La La O O O O La La Ti O O O O O O Ti La La O O Te Pd Te Pd Pd Pd Pd Te Pd Pd Pd Pd Te Pd Pd Pd Pd Te Pd Pd Pd Pd Te Pd Te Pd Pd Te Pd Te Pd Pd Pd Pd Te Pd Pd Pd Pd Te Pd Pd Pd Pd Te Pd Pd Pd Pd Te Pd Te Pd Pd Te Pd Te Pd Pd Pd Pd Te Pd Pd Pd Pd Te Pd Pd Pd Pd Te Pd Pd Pd Pd Te Pd Te Pd Pd", "substrate_atoms": 128, "positions_from_the_learned_potential_A": [[2.15, 6.86, 6.95], [1.03, 2.66, 6.94], [1.01, 8.63, 7.65], [1.02, 4.95, 7.8], [1.01, 1.66, 8.36], [2.92, 8.74, 8.95], [1.0, 11.03, 8.56], [2.96, 1.52, 8.95], [0.92, 7.02, 9.41], [2.93, 5.19, 9.19], [1.0, 3.17, 9.51], [2.89, 6.99, 9.78], [2.95, 10.84, 10.19], [2.95, 3.27, 10.8], [2.91, 7.2, 11.53], [0.99, 10.2, 11.66], [2.94, 1.16, 11.91], [0.98, 3.76, 12.23], [0.98, 8.13, 12.87], [0.98, 0.7, 13.31], [0.98, 4.23, 13.95], [2.94, 8.29, 14.23], [0.98, 6.08, 14.31], [2.94, 4.27, 14.43], [0.98, 9.96, 14.7], [2.94, 0.39, 14.82], [0.98, 2.6, 14.91], [2.94, 9.92, 15.19], [2.94, 6.38, 15.82], [2.94, 2.44, 16.26], [2.94, 9.44, 16.91], [0.98, 6.85, 17.22], [2.94, 4.53, 17.41], [0.98, 1.93, 17.73], [0.98, 8.94, 18.37], [0.98, 4.99, 18.81], [0.98, 1.46, 19.44], [2.94, 8.77, 19.73], [0.98, 10.99, 19.81], [2.94, 1.42, 19.93], [0.98, 7.11, 20.2], [2.94, 5.3, 20.32], [0.98, 3.09, 20.41], [2.94, 7.14, 20.69], [2.94, 10.68, 21.32], [2.94, 3.25, 21.76], [2.94, 7.62, 22.41], [0.98, 10.2, 22.68], [2.93, 1.16, 22.97], [0.91, 3.98, 23.2], [0.99, 8.1, 23.83], [0.99, 0.57, 24.39], [0.97, 4.31, 24.94], [2.94, 8.24, 25.13], [0.92, 6.17, 25.31], [2.93, 4.34, 25.15], [0.99, 9.88, 25.69], [3.02, 0.3, 26.17], [0.97, 2.54, 25.76], [2.93, 9.74, 26.27], [2.93, 6.38, 26.82], [2.94, 2.83, 27.15], [2.95, 8.73, 27.72], [1.39, 4.72, 27.49], [6.07, 6.86, 6.95], [4.95, 2.66, 6.94], [4.93, 8.63, 7.65], [4.94, 4.95, 7.8], [4.93, 1.66, 8.36], [6.84, 8.74, 8.95], [4.92, 11.03, 8.56], [6.88, 1.52, 8.95], [4.83, 7.02, 9.41], [6.85, 5.19, 9.19], [4.92, 3.17, 9.51], [6.81, 6.99, 9.78], [6.87, 10.84, 10.19], [6.87, 3.27, 10.8], [6.83, 7.2, 11.53], [4.91, 10.2, 11.66], [6.86, 1.16, 11.91], [4.9, 3.76, 12.23], [4.9, 8.13, 12.87], [4.9, 0.7, 13.31], [4.9, 4.23, 13.95], [6.86, 8.29, 14.23], [4.9, 6.08, 14.31], [6.86, 4.27, 14.43], [4.9, 9.96, 14.7], [6.86, 0.39, 14.82], [4.9, 2.6, 14.91], [6.86, 9.92, 15.19], [6.86, 6.38, 15.82], [6.86, 2.44, 16.26], [6.86, 9.44, 16.91], [4.9, 6.85, 17.22], [6.86, 4.53, 17.41], [4.9, 1.93, 17.73], [4.9, 8.94, 18.37], [4.9, 4.99, 18.81], [4.9, 1.46, 19.44], [6.86, 8.77, 19.73], [4.9, 10.99, 19.81], [6.86, 1.42, 19.93], [4.9, 7.11, 20.2], [6.86, 5.3, 20.32], [4.9, 3.09, 20.41], [6.86, 7.14, 20.69], [6.86, 10.68, 21.32], [6.86, 3.25, 21.76], [6.86, 7.62, 22.41], [4.89, 10.2, 22.65], [6.87, 1.14, 22.98], [4.96, 4.0, 23.19], [4.89, 8.09, 23.81], [4.88, 0.56, 24.36], [4.88, 4.33, 24.94], [6.87, 8.21, 25.14], [4.96, 6.2, 25.27], [6.87, 4.3, 25.49], [4.91, 9.85, 25.63], [6.84, 0.31, 25.92], [4.89, 2.54, 25.68], [6.8, 9.73, 26.21], [6.84, 6.36, 26.76], [6.79, 2.38, 26.97], [6.71, 8.81, 27.69], [4.63, 4.65, 27.34], [5.66, 1.24, 43.46], [3.32, 2.32, 42.82], [7.06, 8.4, 43.22], [0.3, 2.0, 42.65], [4.42, 7.58, 42.88], [6.63, 5.95, 42.46], [4.3, 10.42, 42.5], [0.91, 4.48, 42.47], [1.67, 9.08, 42.26], [3.46, 5.0, 42.04], [7.12, 10.84, 42.08], [5.84, 3.39, 41.84], [2.02, 0.22, 41.71], [5.82, 8.65, 40.81], [4.45, 1.08, 40.62], [0.38, 7.31, 40.56], [1.98, 2.93, 40.47], [3.01, 7.4, 40.77], [7.24, 1.59, 40.08], [5.24, 6.0, 40.17], [7.68, 4.61, 39.93], [3.45, 9.8, 39.7], [4.43, 3.55, 39.66], [0.68, 10.06, 39.7], [5.96, 10.74, 39.32], [2.53, 5.42, 39.08], [2.45, 0.91, 38.62], [6.88, 6.97, 38.34], [4.36, 7.72, 38.04], [0.53, 2.77, 38.02], [1.56, 7.76, 37.98], [5.18, 1.68, 37.94], [7.64, 0.31, 37.5], [5.42, 4.82, 37.54], [1.98, 10.21, 37.14], [2.96, 3.42, 37.17], [4.72, 10.38, 37.06], [0.47, 5.2, 36.99], [7.25, 9.05, 36.68], [3.1, 6.01, 36.3], [6.8, 2.97, 35.92], [5.74, 6.82, 35.61], [1.49, 1.64, 35.55], [3.24, 8.6, 35.44], [4.23, 1.81, 35.46], [0.8, 7.2, 35.07], [6.41, 0.33, 35.11], [1.03, 10.34, 34.66], [4.65, 4.26, 34.62], [5.68, 9.25, 34.58], [1.84, 4.29, 34.57], [7.15, 5.03, 34.28], [3.72, 11.08, 34.1], [3.6, 6.57, 33.53], [0.31, 1.17, 33.27], [5.63, 2.01, 32.9], [1.67, 8.46, 32.88], [2.83, 2.16, 32.96], [6.31, 7.43, 32.77], [0.84, 6.02, 32.41], [6.58, 10.57, 32.37], [3.08, 4.56, 31.83], [4.13, 9.09, 32.26], [5.75, 4.74, 32.02], [1.92, 10.98, 31.84], [0.5, 3.35, 31.9], [4.44, 0.28, 30.96], [0.26, 8.9, 30.78], [6.89, 1.27, 30.31], [2.7, 7.06, 30.65], [4.37, 2.8, 30.27], [5.34, 7.72, 30.33], [1.81, 1.78, 29.97], [7.57, 6.39, 29.97], [1.87, 4.58, 29.58], [5.94, 10.12, 29.38], [6.95, 3.88, 29.79], [3.01, 9.57, 29.67], [0.74, 10.96, 29.16], [4.71, 5.41, 29.36], [3.88, 0.48, 28.45]], "relaxed_positions_A": [[2.15, 6.86, 6.95], [1.03, 2.66, 6.94], [1.01, 8.63, 7.65], [1.02, 4.95, 7.8], [1.01, 1.66, 8.36], [2.92, 8.74, 8.95], [1.0, 11.03, 8.56], [2.96, 1.52, 8.95], [0.92, 7.02, 9.41], [2.93, 5.19, 9.19], [1.0, 3.17, 9.51], [2.89, 6.99, 9.78], [2.95, 10.84, 10.19], [2.95, 3.27, 10.8], [2.91, 7.2, 11.53], [0.99, 10.2, 11.66], [2.94, 1.16, 11.91], [0.98, 3.76, 12.23], [0.98, 8.13, 12.87], [0.98, 0.7, 13.31], [0.98, 4.23, 13.95], [2.94, 8.29, 14.23], [0.98, 6.08, 14.31], [2.94, 4.27, 14.43], [0.98, 9.96, 14.7], [2.94, 0.39, 14.82], [0.98, 2.6, 14.91], [2.94, 9.92, 15.19], [2.94, 6.38, 15.82], [2.94, 2.44, 16.26], [2.94, 9.44, 16.91], [0.98, 6.85, 17.22], [2.94, 4.53, 17.41], [0.98, 1.93, 17.73], [0.98, 8.94, 18.37], [0.98, 4.99, 18.81], [0.98, 1.46, 19.44], [2.94, 8.77, 19.73], [0.98, 10.99, 19.81], [2.94, 1.42, 19.93], [0.98, 7.11, 20.2], [2.94, 5.3, 20.32], [0.98, 3.09, 20.41], [2.94, 7.14, 20.69], [2.94, 10.68, 21.32], [2.94, 3.25, 21.76], [2.94, 7.62, 22.41], [0.99, 10.22, 22.69], [2.93, 1.16, 22.98], [0.93, 3.9, 23.24], [0.99, 8.12, 23.81], [1.0, 0.6, 24.37], [0.98, 4.3, 24.97], [2.95, 8.24, 25.13], [0.92, 6.17, 25.28], [2.94, 4.34, 25.21], [1.0, 9.9, 25.68], [3.03, 0.32, 26.2], [1.01, 2.54, 25.82], [2.9, 9.76, 26.26], [2.94, 6.41, 26.79], [2.95, 2.87, 27.19], [2.91, 8.74, 27.71], [1.3, 4.76, 27.49], [6.07, 6.86, 6.95], [4.95, 2.66, 6.94], [4.93, 8.63, 7.65], [4.94, 4.95, 7.8], [4.93, 1.66, 8.36], [6.84, 8.74, 8.95], [4.92, 11.03, 8.56], [6.88, 1.52, 8.95], [4.83, 7.02, 9.41], [6.85, 5.19, 9.19], [4.92, 3.17, 9.51], [6.81, 6.99, 9.78], [6.87, 10.84, 10.19], [6.87, 3.27, 10.8], [6.83, 7.2, 11.53], [4.91, 10.2, 11.66], [6.86, 1.16, 11.91], [4.9, 3.76, 12.23], [4.9, 8.13, 12.87], [4.9, 0.7, 13.31], [4.9, 4.23, 13.95], [6.86, 8.29, 14.23], [4.9, 6.08, 14.31], [6.86, 4.27, 14.43], [4.9, 9.96, 14.7], [6.86, 0.39, 14.82], [4.9, 2.6, 14.91], [6.86, 9.92, 15.19], [6.86, 6.38, 15.82], [6.86, 2.44, 16.26], [6.86, 9.44, 16.91], [4.9, 6.85, 17.22], [6.86, 4.53, 17.41], [4.9, 1.93, 17.73], [4.9, 8.94, 18.37], [4.9, 4.99, 18.81], [4.9, 1.46, 19.44], [6.86, 8.77, 19.73], [4.9, 10.99, 19.81], [6.86, 1.42, 19.93], [4.9, 7.11, 20.2], [6.86, 5.3, 20.32], [4.9, 3.09, 20.41], [6.86, 7.14, 20.69], [6.86, 10.68, 21.32], [6.86, 3.25, 21.76], [6.86, 7.62, 22.41], [4.89, 10.23, 22.68], [6.88, 1.15, 22.98], [4.95, 3.88, 23.23], [4.9, 8.13, 23.79], [4.88, 0.61, 24.36], [4.89, 4.32, 24.96], [6.88, 8.21, 25.15], [4.97, 6.18, 25.21], [6.87, 4.27, 25.5], [4.91, 9.88, 25.63], [6.85, 0.33, 25.92], [4.89, 2.56, 25.8], [6.78, 9.73, 26.2], [6.84, 6.35, 26.76], [6.85, 2.36, 27.0], [6.69, 8.8, 27.69], [4.65, 4.81, 27.39], [5.58, 1.18, 43.49], [3.24, 2.26, 42.86], [6.99, 8.34, 43.25], [0.23, 1.93, 42.68], [4.35, 7.51, 42.92], [6.56, 5.89, 42.5], [4.23, 10.36, 42.53], [0.84, 4.41, 42.51], [1.6, 9.01, 42.29], [3.39, 4.94, 42.07], [7.05, 10.77, 42.11], [5.77, 3.32, 41.88], [1.94, 0.16, 41.74], [5.75, 8.58, 40.85], [4.38, 1.01, 40.65], [0.31, 7.25, 40.59], [1.91, 2.86, 40.5], [2.94, 7.33, 40.8], [7.17, 1.52, 40.11], [5.16, 5.93, 40.21], [7.61, 4.54, 39.97], [3.38, 9.73, 39.73], [4.35, 3.49, 39.7], [0.61, 10.0, 39.73], [5.89, 10.68, 39.35], [2.45, 5.35, 39.11], [2.38, 0.85, 38.65], [6.81, 6.9, 38.37], [4.29, 7.66, 38.07], [0.46, 2.7, 38.05], [1.49, 7.7, 38.02], [5.11, 1.62, 37.98], [7.57, 0.25, 37.53], [5.34, 4.75, 37.57], [1.91, 10.15, 37.18], [2.89, 3.36, 37.2], [4.65, 10.31, 37.09], [0.4, 5.14, 37.03], [7.18, 8.98, 36.72], [3.03, 5.94, 36.34], [6.73, 2.91, 35.95], [5.67, 6.76, 35.64], [1.42, 1.57, 35.58], [3.17, 8.54, 35.47], [4.16, 1.75, 35.49], [0.72, 7.13, 35.1], [6.34, 0.26, 35.14], [0.96, 10.27, 34.69], [4.58, 4.2, 34.66], [5.61, 9.19, 34.62], [1.77, 4.22, 34.6], [7.09, 4.97, 34.36], [3.65, 11.05, 34.08], [3.56, 6.48, 33.57], [0.25, 1.13, 33.31], [5.59, 2.01, 33.01], [1.57, 8.38, 32.91], [2.78, 2.18, 32.97], [6.33, 7.46, 32.71], [0.82, 5.9, 32.5], [6.48, 10.52, 32.44], [3.04, 4.56, 31.77], [4.04, 8.99, 32.32], [5.72, 4.74, 32.12], [1.84, 10.94, 31.91], [0.44, 3.28, 31.86], [4.38, 0.18, 30.95], [0.19, 8.92, 30.8], [6.91, 1.23, 30.44], [2.5, 7.07, 30.67], [4.42, 2.69, 30.45], [5.16, 7.74, 30.26], [1.87, 1.73, 30.02], [7.38, 6.39, 30.14], [1.67, 4.56, 29.59], [5.97, 10.15, 29.37], [6.79, 3.89, 29.85], [2.96, 9.57, 29.71], [0.71, 10.98, 29.17], [4.47, 5.31, 29.52], [3.88, 0.41, 28.39]], "largest_force_eV_per_A": 0.062}, "notes_on_the_results": {"warnings": ["La₂TiO₅'s bare levels, and so the dipole, are those of its partly filled plane, and may be far from a real surface's. So may the line-up, where the crystals hardly bond.", "The joined cell has rearranged, moving an atom of O in La₂TiO₅ by 2.4 Å, and another search could end elsewhere.", "Alone, the slab of La₂TiO₅ has rearranged, moving an atom of O by 2.1 Å. Its bare levels are that slab's, and the work is measured against it."]}, "run_times": ["structure search with the learned potential PET-MAD and D3 (209 atoms): 632 s on 16 vCPUs (AMD EPYC).", "r²SCAN+rVV10 potentials and edges of a bulk crystal in our DFT code (32 atoms): 9 s on 16 vCPUs (AMD EPYC).", "HSE06 band edges of a bulk crystal in our DFT code (32 atoms): 17 s on 60 vCPUs (AMD EPYC).", "r²SCAN+rVV10 relaxation of a slab in our DFT code, 7 runs (81 to 209 atoms): 200 to 2,562 s each on 16 vCPUs (Intel Xeon).", "r²SCAN+rVV10 single point of a slab in our DFT code, 3 runs (209 atoms): 428 to 542 s each on 60 vCPUs (Intel Xeon).", "r²SCAN+rVV10 single point of a slab in our DFT code, 4 runs (81 to 128 atoms): 247 to 278 s each on 16 vCPUs (Intel Xeon)."]}